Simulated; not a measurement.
{"formula": "Nb5Mn4P4", "space_group": "I4/m", "property": "Bader charges", "method": {"name": "r²SCAN, with Bader's analysis of the density", "program": "our DFT code", "known_error": "In our tests on over 100 crystals, our DFT code's and VASP's mean charges of an element differed by 0.01 e in the median, and by about 0.3 e at most, in perchlorates, where our DFT code's match a calculation with all the electrons."}, "notes": ["Sites are numbered by element in the order of the structure's list, and are given only where an element's atoms differ by 0.05 e or more.", "A range is over the atoms of one site, which the magnetic order or its distortion makes unlike.", "A Bader charge is not an oxidation state: in a salt it's usually smaller, and in an alloy it also counts how the atoms share the space.", "Our own script averages the atoms' charges, and gives any maximum of the density on a bond between two like atoms of a non-metal or metalloid to those atoms.", "Electrons between the atoms, as in an electride, count as an atom's unless the density has a maximum there.", "The remaining notes are on the crystal's structure and ground state.", "r²SCAN can give a metal moments that are too large, or that the real one lacks, and can choose the wrong order."], "caution": "The crystal's structure or ground state is in some doubt; see the notes after the results.", "structure": {"cell": {"a": 10.09, "c": 3.522}, "sites": [["Nb", "2a", 0, 0, 0], ["Nb", "8h", 0.301, 0.3722, 0], ["Mn", "8h", 0.102, 0.5799, 0], ["P", "8h", 0.0588, 0.2523, 0]], "relaxed_in": "r²SCAN", "starting_structure": "a guess, made by putting other elements into another crystal's structure, and relaxing or resizing it with learned potentials"}, "values": {"mean_charges_e": {"Nb": 0.98, "Mn": 0.29, "P": -1.52}, "charges_of_unlike_sites_e": {"Nb1": 0.71, "Nb2": 1.05, "Mn": {"from": 0.26, "to": 0.32}}, "mean_basin_volumes_Å3": {"Nb": 14.2, "Mn": 10.7, "P": 16.4}}, "ground_state": {"method": "r²SCAN", "program": "our DFT code", "energy_above_hull_meV_per_atom": 8, "magnetic_order": "antiferromagnetic"}, "notes_on_the_results": {"notes": ["The remaining notes are on the crystal's structure and ground state.", "In its magnetic order, a distortion strains the crystal by up to 0.5% and shifts atoms by up to 0.03 Å, which is averaged out in the structure that is given."]}, "run_times": {"this_property": ["Our DFT code, r²SCAN single point with Bader charges (26 atoms, 300 k-points, spin-polarised): 3.4 min on 16 vCPUs (AMD EPYC)."]}}